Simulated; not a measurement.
{"formula": "FrTe2O6", "space_group": "R-3m", "property": "orbital make-up of the electronic states", "method": {"name": "r²SCAN, with Löwdin's projections of the states", "program": "our DFT code", "known_error": "In our tests on 61 crystals, our DFT code and VASP agreed within 0.05 eV on a centre and 1 point on a share nine times in ten, but another choice of orbitals often changes a share by 10 to 60% of itself, and typically moves a centre by 0.1 eV, or by 0.3 for an early metal's d and 0.7 for a metal's p."}, "notes": ["Our DFT code projects the states on free atoms' orbitals, made orthogonal by Löwdin's method, and our own script averages over energy, so counts and shares are approximate.", "A shell's centre is the mean energy of the middle 80% of its filled states, over all its element's atoms, and its marks are the means around their 10% and 90% points. Its count includes its share of the bonds, so a formally empty shell has one too.", "What a shell has below the lowest energy that is counted, as in the 2s bands of N, O and F, is left out, so its count can be short.", "Energies are from the valence-band top, and states are counted down to −12 eV, or −17 for Te 5s. A shell may have gaps between its marks, so its centre is a mean and needn't be a level. Weight in a distant band can pull a mark far out, and the centre too.", "The shares of the highest filled and the lowest empty state are means over any states that are degenerate with them. Those within 0.3 eV can differ, since a flatter band nearby can outweigh that state.", "The rest of the states lies in shells that aren't named, such as most elements' outer s, or in no orbital, as between the atoms. Most metals' empty p shells aren't projected on, so their neighbours' counts and shares take in part of that weight.", "These states are calculated without spin–orbit coupling, which would split Te 5p.", "The remaining notes are on the crystal's structure and ground state.", "Nearly all the compounds of Fr from which the hull is built are copies of like elements' compounds, so a missing competing phase is likelier than usual."], "structure": {"cell": {"a": 7.333, "c": 18.436}, "sites": [["Fr", "6c", 0, 0, 0.3767], ["Te", "3a", 0, 0, 0], ["Te", "9d", 0.5, 0, 0.5], ["O", "18h", 0.1294, 0.8706, 0.1853], ["O", "18h", 0.1353, 0.8647, 0.9344]], "relaxed_in": "r²SCAN", "starting_structure": "a guess, made by putting other elements into another crystal's structure, with its cell estimated from like compounds, by learned potentials and a fit to DFT's volumes"}, "values": {"filled_shells": {"Te 5s": {"electrons_per_atom": 0.9, "centre_eV": -10.22, "lower_mark_eV": -12.8, "upper_mark_eV": -0.9}, "Te 5p": {"electrons_per_atom": 1.3, "centre_eV": -6.97, "lower_mark_eV": -9.1, "upper_mark_eV": -4.2}, "O 2p": {"electrons_per_atom": 4.9, "centre_eV": -3.78, "lower_mark_eV": -7.4, "upper_mark_eV": -2.1}}, "shares_within_0.3_eV_of_the_valence_band_top_percent": {"O 2p": 60, "Te 5s": 29, "Te 5p": 3, "the rest": 8}, "shares_within_0.3_eV_of_the_conduction_band_bottom_percent": {"O 2p": 49, "Te 5s": 35, "Te 5p": 3, "the rest": 12}, "shares_of_the_highest_filled_state_percent": {"O 2p": 60, "Te 5s": 28, "Te 5p": 4, "the rest": 8}, "shares_of_the_lowest_empty_state_percent": {"O 2p": 49, "Te 5s": 36, "Te 5p": 3, "the rest": 13}}, "ground_state": {"method": "r²SCAN", "program": "our DFT code", "energy_above_hull_meV_per_atom": 0, "magnetic_order": "none"}, "notes_on_the_results": {"notes": ["The remaining notes are on the crystal's structure and ground state.", "At its size, the gap in r²SCAN is typically 20 to 40% too narrow, by our tests, and can be under half the real one."]}, "run_times": {"this_property": ["Our DFT code, r²SCAN single point with density of states (18 atoms, 4×4×4 k-mesh, 9×9×9 k-mesh for the density of states): 15 s on 16 vCPUs (AMD EPYC)."]}}